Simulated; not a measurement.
{"material": "amorphous Si₁₆As₁₃Se₇₁", "family": "chalcogenide glasses", "design": {"Ge": 0, "As": 13, "Sb": 0, "Si": 16, "Ga": 0, "chalcogens": {"Se": 100}}, "nominal_atomic_percent": {"Si": 16, "As": 13, "Se": 71.0}, "method": "One small cell of this glass, which a learned potential quenched from the melt. r²SCAN-D3 in the DFT code relaxed the atoms without spin, in a cell whose volume the potential had set, and HSE06 was run on the result. A gap lies between a cell's highest filled and lowest empty levels at Γ. The gap without tail states leaves about four orbitals per hundred atoms out of each band. The formation energy is from the elements' crystals, with no correction. The quench is many orders of magnitude faster than any real melt's, and the glass has no hydrogen or pores, so a deposited film may be denser or lighter. This composition may crystallise or unmix when it is really melted. In tests r²SCAN-D3 lowered the potential's resting cells by 20 to 75 meV/atom, so the potential's structures are approximate.", "check_against_measurements": "None of these values has been checked against measurements.", "atoms_in_the_cell": {"As": 10, "Se": 55, "Si": 12}, "shows_crystalline_order": false, "formation_energy_ev_per_atom": -0.181, "r2scan_gap_ev": 1.258, "r2scan_gap_without_tail_states_ev": 1.969, "hse06_gap_ev": 1.845, "hse06_gap_without_tail_states_ev": 2.6, "relaxation": {"converged": true, "steps": 27, "energy_change_ev": -1.354, "largest_force_left_ev_per_angstrom": 0.041}, "structure_from_the_learned_potential": {"cubic_cell_side_angstrom": 13.521, "positions_angstrom": {"As": [[9.776, 12.928, 7.65], [1.695, 1.47, 7.777], [11.395, 10.527, 3.507], [5.481, 8.171, 7.068], [9.347, 3.728, 7.744], [2.627, 6.042, 7.491], [11.989, 3.332, 9.897], [8.472, 5.948, 2.44], [6.546, 13.121, 1.014], [9.27, 10.636, 10.389]], "Se": [[4.82, 3.581, 0.929], [0.393, 6.355, 6.581], [7.999, 10.373, 13.455], [9.282, 11.598, 2.926], [7.199, 1.172, 12.779], [7.304, 5.045, 7.477], [0.649, 8.207, 3.184], [2.732, 11.126, 3.642], [0.98, 1.353, 2.597], [10.634, 8.674, 2.144], [4.191, 7.981, 2.313], [0.769, 11.329, 10.495], [6.526, 1.024, 2.988], [7.23, 9.731, 11.336], [0.355, 10.155, 6.599], [4.734, 10.484, 6.696], [8.354, 2.632, 9.661], [2.883, 6.254, 12.701], [7.354, 8.241, 5.543], [10.756, 5.209, 9.034], [12.86, 7.777, 12.883], [12.951, 11.544, 1.956], [10.127, 10.655, 6.858], [9.817, 11.616, 12.563], [12.114, 8.464, 9.176], [3.922, 2.228, 11.133], [12.363, 5.343, 1.776], [1.168, 0.439, 13.026], [4.934, 10.679, 4.386], [8.785, 1.7, 2.9], [8.13, 12.464, 9.351], [11.292, 1.229, 1.024], [10.214, 2.029, 10.97], [1.986, 10.148, 0.081], [9.01, 4.162, 0.86], [6.511, 5.109, 3.632], [5.288, 4.143, 10.714], [4.167, 9.823, 12.637], [9.742, 5.52, 4.49], [2.374, 7.944, 8.992], [12.405, 12.233, 9.358], [1.952, 13.328, 10.873], [3.871, 2.621, 7.82], [5.002, 1.981, 5.883], [13.242, 4.218, 11.811], [2.012, 13.346, 6.016], [4.16, 13.453, 0.586], [9.714, 5.62, 12.629], [6.359, 6.732, 13.16], [8.094, 0.021, 6.008], [3.854, 7.062, 5.664], [12.349, 0.274, 12.649], [11.675, 0.312, 4.779], [3.617, 2.8, 4.161], [0.516, 2.925, 6.226]], "Si": [[1.701, 1.684, 4.743], [12.088, 10.411, 7.994], [9.489, 13.473, 4.208], [12.589, 7.613, 1.625], [4.847, 5.077, 12.729], [2.379, 9.36, 2.19], [7.689, 5.964, 5.422], [5.017, 1.762, 13.084], [0.431, 8.234, 7.838], [12.543, 0.159, 2.656], [4.364, 7.756, 0.058], [11.973, 5.653, 13.06]]}}, "structure_relaxed_by_dft": {"cubic_cell_side_angstrom": 13.521, "positions_angstrom": {"As": [[9.703, 12.881, 7.576], [1.457, 0.606, 7.681], [11.581, 10.765, 3.57], [5.641, 8.125, 6.985], [9.176, 3.439, 7.912], [2.794, 5.928, 7.281], [12.008, 3.128, 10.061], [8.654, 5.973, 2.499], [5.69, 12.898, 1.187], [9.361, 10.758, 10.447]], "Se": [[4.83, 3.78, 0.967], [0.6, 6.296, 6.322], [7.998, 10.55, 0.059], [9.347, 11.52, 2.969], [6.228, 0.65, 12.727], [7.552, 5.168, 7.533], [1.0, 8.537, 3.004], [3.297, 11.09, 3.489], [0.679, 2.172, 2.852], [10.993, 8.835, 2.269], [4.774, 8.021, 1.968], [0.473, 10.998, 10.671], [6.194, 0.996, 2.953], [7.457, 9.651, 11.447], [0.474, 10.177, 6.57], [5.133, 10.476, 6.638], [8.151, 2.979, 10.03], [2.811, 6.444, 12.672], [7.571, 8.155, 5.56], [10.927, 4.857, 8.852], [12.954, 7.95, 12.785], [13.132, 12.0, 2.073], [10.134, 10.583, 6.823], [10.008, 11.486, 12.689], [12.208, 8.299, 8.905], [2.96, 2.381, 11.66], [12.59, 5.544, 1.768], [1.071, 0.271, 12.99], [5.47, 10.883, 4.387], [8.442, 1.527, 2.579], [8.067, 12.465, 9.276], [11.526, 1.653, 0.799], [10.044, 1.853, 10.823], [2.31, 10.096, 0.007], [9.148, 4.281, 0.85], [6.778, 4.991, 3.674], [4.701, 3.784, 10.743], [4.388, 9.934, 12.348], [10.042, 5.651, 4.539], [2.497, 7.805, 8.834], [12.242, 12.045, 9.429], [1.848, 12.856, 10.975], [3.642, 1.611, 8.255], [4.731, 1.776, 6.217], [13.234, 4.334, 11.791], [1.938, 13.288, 5.495], [3.45, 0.338, 1.332], [9.816, 5.847, 12.747], [6.342, 6.599, 12.518], [8.044, 0.004, 5.94], [4.137, 6.954, 5.531], [12.21, 0.369, 12.498], [11.4, 0.758, 4.612], [3.444, 3.255, 4.872], [0.318, 2.567, 6.767]], "Si": [[1.551, 1.928, 4.941], [12.129, 10.334, 7.874], [9.322, 0.024, 4.034], [12.911, 7.801, 1.545], [4.641, 5.067, 12.61], [2.938, 9.331, 2.064], [7.965, 5.897, 5.411], [4.383, 1.836, 13.385], [0.601, 8.141, 7.644], [12.532, 0.592, 2.621], [4.543, 7.817, 13.211], [12.09, 5.821, 13.074]]}}, "run_times": ["a learned potential's quench at 0.5 K/ps in LAMMPS, 4 melts to a run, 4 runs (400 atoms): 6,030 to 7,204 s each on 4 vCPUs (AMD EPYC).", "a learned potential's quench of 6 small cells in LAMMPS (80 atoms): 224 s on 4 vCPUs (AMD EPYC).", "r²SCAN-D3 relaxation, 6 runs (77 to 80 atoms): 104 to 556 s each on 16 vCPUs (AMD EPYC, Intel Xeon).", "r²SCAN-D3 single point, 6 runs (77 to 80 atoms): 7 to 31 s each on 16 vCPUs (AMD EPYC, Intel Xeon).", "HSE06 single point, 6 runs (77 to 80 atoms): 24 to 94 s each on 16 vCPUs (AMD EPYC, Intel Xeon)."]}